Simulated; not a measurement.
{"formula": "Li4FeSbPo2O12", "space_group": "P1", "property": "band gap", "method": {"name": "HSE06, without phonons or spin–orbit coupling, but for the values that name the coupling", "program": "dft", "known_error": "In our tests on 44 magnetic insulators of 3d metals, HSE06 missed the measured gap, mostly an edge of absorption, by 0.7 eV on average, and was usually too wide."}, "notes": ["That is with the moments along c, and is only an estimate, since a magnet's band edges may be other states in the two methods.", "The remaining notes are on the crystal's structure and ground state.", "Nearly all the compounds of Po from which the hull is built are copies of like elements' compounds, so a missing competing phase is likelier than usual.", "r²SCAN can choose the wrong magnetic order, or give one to a crystal that really has none."], "caution": "The crystal's structure or ground state is in some doubt; see the notes after the results.", "structure": {"cell": {"a": 5.18, "b": 5.494, "c": 7.573, "alpha": 94.58, "beta": 89.84, "gamma": 90.09}, "sites": [["Li", "1a", 0, 0, 0], ["Li", "1a", 0.0041, 0.9866, 0.5357], ["Li", "1a", 0.5033, 0.5281, 0.9987], ["Li", "1a", 0.5077, 0.5204, 0.5306], ["Fe", "1a", 0.5027, 0.9451, 0.8012], ["Sb", "1a", 0.0039, 0.4325, 0.3001], ["Po", "1a", 0.0044, 0.4362, 0.8006], ["Po", "1a", 0.5023, 0.9371, 0.3013], ["O", "1a", 0.1492, 0.403, 0.5413], ["O", "1a", 0.1612, 0.103, 0.2372], ["O", "1a", 0.2068, 0.7436, 0.8741], ["O", "1a", 0.3154, 0.2359, 0.8761], ["O", "1a", 0.3279, 0.5944, 0.2367], ["O", "1a", 0.3718, 0.9025, 0.5512], ["O", "1a", 0.6379, 0.9082, 0.0541], ["O", "1a", 0.7004, 0.2487, 0.3917], ["O", "1a", 0.6736, 0.6141, 0.7542], ["O", "1a", 0.8183, 0.7321, 0.3892], ["O", "1a", 0.8261, 0.1003, 0.7535], ["O", "1a", 0.8578, 0.4125, 0.0623]], "relaxed_in": "r²SCAN", "starting_structure": "a guess, made by putting other elements into another crystal's structure, with its cell estimated from like compounds, by learned potentials and a fit to DFT's volumes"}, "values": {"band_gap_eV": 1.72, "gap_type": null, "least_direct_gap_eV": null, "band_gap_with_spin_orbit_eV": 1.76}, "ground_state": {"method": "r²SCAN", "program": "dft", "energy_above_hull_meV_per_atom": 97, "band_gap_eV": 0.62, "band_gap_with_spin_orbit_eV": 0.66, "magnetic_order": "antiferromagnetic"}, "notes_on_the_results": {"notes": ["Whether the gap is direct is left open, since the calculated cell, of 40 atoms, is nearly 4 copies of a smaller one, whose bands it folds together.", "The gap with spin–orbit coupling is HSE06's, plus the 0.04 eV that the coupling adds to the gap in r²SCAN on this structure.", "The coupling changes the ground state's gap by at most a third, and on average narrows its direct gaps by under a third of the least one, so the bands are taken not to be inverted by it.", "The remaining notes are on the crystal's structure and ground state.", "The ground state's band edges weren't searched for again with spin–orbit coupling, so its gap with that may be too wide."]}, "run_times": {"this_property": ["HSE06 single point with band energies (40 atoms, 3×3×3 k-mesh, bands at 9 k-points, spin-polarised): 4.6 min on 32 vCPUs (Intel Xeon)."]}}